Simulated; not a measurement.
{"material": "I4₁/amd YSi₂(001) on Fm-3m RbCl(100)", "family": "metals on semiconductors and insulators", "design": {"substrate": "RbCl", "film": "YSi2", "fit": 1}, "method": "One abrupt interface between two stoichiometric slabs in vacuum, at 0 K, with the film strained to the substrate. Indices are on the axes of each space group's standard setting. Each crystal was relaxed beforehand in r²SCAN+rVV10 in VASP. The learned potential PET-MAD ranked its faces and endings, and with D3 chose the arrangement, and but for magnetic metals and some other magnets set the film's thinning and inner displacements and each slab's far face, which DFT holds as they are. r²SCAN+rVV10 in our DFT code (PAW, 480 eV, dipole correction) relaxed up to 6 Å on each side of the interface, and the same atoms of each slab alone, for up to three pairs of endings. The values are those of the pair with the highest work of separation less the cost of its two cuts, which is the potential's less what the bare slabs gain in DFT. Band edges are those of the unstrained bulk crystals in HSE06, plus any spin–orbit shift from r²SCAN in VASP, lined up by the atoms' potentials in each slab's middle, and followed to the interface along any field there.", "check_against_measurements": {"summary": "The barriers were compared with published measurements on 249 pairs, whatever face was measured and with a pair's two barriers related by its measured gap, and were 0.45 eV off for electrons and 0.53 for holes (root mean square), with the largest misses on wide gaps. Their differences between two substrates under one metal beat predicting none, though for electrons only narrowly without the gaps of over 5 eV, but those between two metals on one substrate didn't: they were 0.44 eV off against 0.38, though 70% of those measured at 0.2 eV or more had the right sign. The works were compared with those of 62 pairs, mostly from liquid drops on ceramics or glass and then raised by 28% (the median by which the solid metals' calculated surface energies exceed their liquids' measured surface tensions), and were 0.76 J/m² too high on average, most of all on nitrides, SiC and diamond, and their differences were worse than predicting none (1.04 against 0.54 J/m²). The dipole is unchecked. Where two metals' barriers were calculated to differ by 0.65 eV or more, the measured difference was typically a third of that, so a ranking of metals is the calculation's, and may not hold in real contacts. The 25 electron barriers that were calculated at 0.6 eV or less, with 1.5 eV or more for holes, were 0.5 eV too low on average. About a fifth of the library was added after this comparison: most of its magnets, ordered alloys and semimetals, every crystal of over 24 atoms, and those with Pr, Nd or a noble gas. Eleven electron barriers with those metals, seven of them Cr's, were then 0.77 eV off, or 0.43 without Cr on BN, which was 2.2 eV too low. Three more were stopped unfinished.", "properties": {"electron barrier": {"bar": "missed, with an error in a change of substrate of 0.63 eV, against a bar of 0.40 and 1.31 for predicting no change", "least_change_taken_as_resolved": "0.65 eV"}, "hole barrier": {"bar": "missed, with an error in a change of substrate of 0.80 eV, against a bar of 0.40 and 1.71 for predicting no change", "least_change_taken_as_resolved": "0.8 eV"}}, "failed": {"a barrier's change between two metals on one substrate": "an error of 0.44 eV, against a bar of 0.40 and 0.38 for predicting no change", "work of separation": "an error in a change of 1.04 J/m², against a bar of 0.45 and 0.54 for predicting no change"}}, "known_limit": "Against measurements of liquid metals on crystals with a gap, this method's works of separation did worse than predicting no change. They are those of ideal, clean faces, and can be many times the measured ones, above all on diamond, SiC and nitrides. Our DFT code often warns that a k-mesh, which is shifted off Γ, lacks the crystal's symmetry. For 107 bulk crystals with that warning, the HSE06 gaps were within 0.1 eV of VASP's. Its effect on the slabs is untested.", "warnings": ["Nothing tests how far the two crystals would react in time, or whether this interface could be grown. Other faces, endings or oxygen contents can give very different values."], "substrate": {"formula": "RbCl", "space_group": "Fm-3m", "lattice_lengths_A": [6.553, 6.553, 6.553], "face": "(100)", "cells_in_the_ending": 1, "outer_planes_before_relaxing": "RbCl, RbCl at 3.3 Å", "on_the_relaxed_bare_face": "each element's outermost atom lies at a depth of 0.0 Å for Cl and 0.0 Å for Rb", "hse06_gap_eV": 6.29, "r2scan_rvv10_gap_without_spin_orbit_coupling_eV": 5.52, "spin_orbit_coupling_included": true, "bare_ionisation_energy_eV": 6.93, "bare_electron_affinity_eV": 0.64}, "film": {"formula": "YSi2", "space_group": "I4_1/amd", "lattice_lengths_A": [3.953, 3.953, 14.593], "face": "(001)", "cells_in_the_ending": 1, "outer_planes_before_relaxing": "Si, Y at 1.2 Å, Si at 2.4 Å", "on_the_relaxed_bare_face": "each element's outermost atom lies at a depth of 0.0 Å for Si and 1.1 Å for Y", "note": "The lattice lengths are the unstrained crystal's, and the bare levels the strained film's.", "bare_work_function_eV": 4.7}, "fit": "5 cells of YSi₂(001) on 4 of RbCl(100), with [120] along [011], in 85.9 Å² and 108 atoms; the film is strained by +4.9% and +4.9% in the plane and −7.4% along its normal", "values": {"electron_barrier_eV": 2.7, "hole_barrier_eV": 3.59, "work_of_separation_J_per_m2": 0.28, "shortest_distance_across_A": 2.65, "interface_dipole_eV": 1.35}, "standard_errors": {}, "definitions": {"electron_barrier_eV": "The substrate's conduction edge less the Fermi level.", "hole_barrier_eV": "The Fermi level less the substrate's valence edge.", "work_of_separation_J_per_m2": "The energy to part the interface into two relaxed slabs, with the film still strained.", "shortest_distance_across_A": "The shortest distance between an atom of the substrate and one of the film.", "interface_dipole_eV": "How far joining raises the film's levels against the substrate's, from where a common vacuum level puts them."}, "search": ["the learned potential PET-MAD, with D3's dispersion, relaxed 32 placings, and has a work of separation of 0.27 J/m² for this one", "RbCl ends, before relaxing and in one cell of its face, in RbCl, RbCl at 3.3 Å", "YSi₂ ends, before relaxing and in one cell of its face, in Si, Y at 1.2 Å, Si at 2.4 Å"], "other_endings": [], "bonding": "shortest distance across 2.65 Å (Y–Cl, the film's atom first); contacts within 1.17 times their covalent radii and 0.7 Å of both atoms' shortest: Y–Cl 1.2 per nm² at 2.65 Å, Si–Rb 4.7 per nm² at 3.56–3.64 Å", "structure": {"cell_A": [[9.268, 0.0, 0.0], [0.0, 9.268, 0.0], [0.0, 0.0, 46.08]], "symbols": "Rb Cl Rb Cl Rb Cl Rb Cl Rb Cl Rb Cl Rb Cl Rb Cl Rb Cl Rb Cl Rb Cl Rb Cl Rb Cl Rb Cl Rb Cl Rb Cl Rb Cl Rb Cl Rb Cl Rb Cl Rb Cl Rb Cl Rb Cl Rb Cl Si Y Si Si Y Si Si Y Si Si Y Si Si Y Si Si Y Si Si Y Si Si Y Si Si Y Si Si Y Si Si Y Si Si Y Si Si Y Si Si Y Si Si Y Si Si Y Si Si Y Si Si Y Si Si Y Si Si Y Si", "substrate_atoms": 48, "positions_from_the_learned_potential_A": [[2.31, 2.32, 6.98], [9.26, 0.0, 6.98], [0.01, 0.01, 10.24], [2.32, 2.32, 10.23], [2.32, 2.32, 13.52], [0.0, 0.0, 13.52], [0.0, 0.0, 16.8], [2.32, 2.32, 16.8], [2.33, 2.3, 20.03], [9.25, 9.23, 20.1], [0.1, 0.04, 23.38], [2.35, 2.31, 23.2], [2.31, 6.95, 6.98], [9.26, 4.64, 6.98], [0.01, 4.64, 10.24], [2.32, 6.96, 10.23], [2.32, 6.95, 13.52], [0.0, 4.63, 13.52], [0.0, 4.63, 16.8], [2.32, 6.95, 16.8], [2.32, 6.93, 20.06], [9.25, 4.63, 20.14], [0.05, 4.51, 23.49], [2.32, 6.92, 23.25], [6.95, 2.32, 6.98], [4.63, 0.0, 6.98], [4.64, 0.01, 10.24], [6.95, 2.32, 10.23], [6.95, 2.32, 13.52], [4.63, 0.0, 13.52], [4.63, 0.0, 16.8], [6.95, 2.32, 16.8], [6.95, 2.31, 20.06], [4.66, 9.22, 20.11], [4.59, 0.04, 23.41], [6.94, 2.28, 23.25], [6.95, 6.95, 6.98], [4.63, 4.64, 6.98], [4.64, 4.64, 10.24], [6.95, 6.96, 10.23], [6.95, 6.95, 13.52], [4.63, 4.63, 13.52], [4.63, 4.63, 16.8], [6.95, 6.95, 16.8], [6.96, 6.93, 20.06], [4.66, 4.65, 20.13], [4.58, 4.58, 23.47], [7.07, 7.0, 24.18], [2.54, 7.06, 39.1], [5.32, 6.13, 38.04], [2.55, 7.05, 36.83], [3.47, 5.19, 35.68], [4.39, 7.98, 34.52], [3.47, 5.2, 33.39], [5.32, 6.13, 32.32], [2.54, 7.05, 31.18], [5.36, 6.14, 30.04], [4.44, 7.98, 28.9], [3.51, 5.17, 27.71], [2.53, 2.42, 26.6], [4.39, 3.35, 39.1], [7.17, 2.42, 38.04], [4.4, 3.34, 36.83], [5.32, 1.49, 35.68], [6.25, 4.27, 34.52], [5.32, 1.5, 33.39], [7.18, 2.42, 32.32], [4.39, 3.34, 31.18], [7.17, 2.41, 30.03], [6.3, 4.3, 28.89], [5.3, 1.47, 27.69], [4.29, 7.95, 26.64], [8.1, 5.2, 39.1], [1.61, 4.28, 38.04], [8.11, 5.2, 36.83], [9.03, 3.34, 35.68], [0.69, 6.12, 34.52], [9.03, 3.35, 33.39], [1.62, 4.27, 32.32], [8.1, 5.21, 31.17], [1.62, 4.29, 30.04], [0.65, 6.13, 28.88], [9.05, 3.37, 27.73], [8.07, 0.67, 26.62], [0.68, 1.5, 39.1], [3.47, 0.57, 38.04], [0.69, 1.49, 36.83], [1.62, 8.9, 35.68], [2.54, 2.42, 34.52], [1.61, 8.91, 33.39], [3.47, 0.56, 32.32], [0.69, 1.49, 31.18], [3.46, 0.55, 30.04], [2.55, 2.42, 28.9], [1.57, 8.94, 27.71], [0.8, 6.16, 26.62], [6.24, 8.91, 39.1], [9.03, 7.98, 38.04], [6.26, 8.9, 36.83], [7.18, 7.05, 35.68], [8.1, 0.56, 34.52], [7.18, 7.06, 33.39], [9.03, 7.98, 32.32], [6.25, 8.9, 31.17], [8.99, 7.96, 30.04], [8.06, 0.52, 28.89], [7.17, 7.05, 26.85], [6.28, 4.18, 26.63]], "relaxed_positions_A": [[2.31, 2.32, 6.98], [9.26, 0.0, 6.98], [0.01, 0.01, 10.24], [2.32, 2.32, 10.23], [2.32, 2.32, 13.52], [0.0, 0.0, 13.52], [0.0, 0.0, 16.8], [2.32, 2.32, 16.8], [2.34, 2.32, 20.01], [9.26, 9.24, 20.09], [0.13, 0.06, 23.37], [2.36, 2.32, 23.13], [2.31, 6.95, 6.98], [9.26, 4.64, 6.98], [0.01, 4.64, 10.24], [2.32, 6.96, 10.23], [2.32, 6.95, 13.52], [0.0, 4.63, 13.52], [0.0, 4.63, 16.8], [2.32, 6.95, 16.8], [2.33, 6.94, 20.05], [9.25, 4.65, 20.11], [0.08, 4.55, 23.43], [2.36, 6.95, 23.22], [6.95, 2.32, 6.98], [4.63, 0.0, 6.98], [4.64, 0.01, 10.24], [6.95, 2.32, 10.23], [6.95, 2.32, 13.52], [4.63, 0.0, 13.52], [4.63, 0.0, 16.8], [6.95, 2.32, 16.8], [6.96, 2.31, 20.06], [4.67, 9.23, 20.09], [4.63, 0.07, 23.39], [6.98, 2.31, 23.23], [6.95, 6.95, 6.98], [4.63, 4.64, 6.98], [4.64, 4.64, 10.24], [6.95, 6.96, 10.23], [6.95, 6.95, 13.52], [4.63, 4.63, 13.52], [4.63, 4.63, 16.8], [6.95, 6.95, 16.8], [6.97, 6.95, 20.07], [4.68, 4.66, 20.11], [4.61, 4.59, 23.44], [7.06, 7.0, 24.08], [2.52, 7.05, 39.12], [5.31, 6.12, 38.06], [2.54, 7.04, 36.84], [3.46, 5.19, 35.69], [4.38, 7.97, 34.54], [3.46, 5.2, 33.41], [5.31, 6.12, 32.33], [2.53, 7.05, 31.22], [5.35, 6.13, 30.05], [4.45, 7.97, 28.9], [3.46, 5.19, 27.79], [2.53, 2.41, 26.64], [4.38, 3.34, 39.12], [7.16, 2.42, 38.06], [4.39, 3.34, 36.84], [5.31, 1.48, 35.69], [6.24, 4.26, 34.54], [5.31, 1.49, 33.41], [7.17, 2.41, 32.33], [4.38, 3.32, 31.21], [7.16, 2.41, 30.04], [6.26, 4.29, 28.91], [5.3, 1.5, 27.77], [4.26, 7.96, 26.65], [8.09, 5.2, 39.12], [1.6, 4.27, 38.06], [8.1, 5.19, 36.84], [9.02, 3.33, 35.69], [0.67, 6.12, 34.54], [9.02, 3.34, 33.41], [1.61, 4.26, 32.33], [8.09, 5.2, 31.19], [1.61, 4.29, 30.04], [0.6, 6.12, 28.89], [9.02, 3.32, 27.78], [8.08, 0.63, 26.66], [0.67, 1.49, 39.12], [3.46, 0.56, 38.06], [0.68, 1.48, 36.84], [1.61, 8.89, 35.69], [2.53, 2.41, 34.54], [1.6, 8.9, 33.41], [3.46, 0.56, 32.33], [0.68, 1.5, 31.21], [3.45, 0.54, 30.04], [2.53, 2.42, 28.9], [1.59, 8.91, 27.79], [0.78, 6.13, 26.64], [6.23, 8.9, 39.12], [9.02, 7.98, 38.06], [6.24, 8.9, 36.84], [7.17, 7.04, 35.69], [8.09, 0.56, 34.54], [7.16, 7.05, 33.41], [9.02, 7.97, 32.33], [6.24, 8.89, 31.19], [8.98, 7.96, 30.05], [8.07, 0.53, 28.91], [7.15, 7.04, 26.73], [6.24, 4.18, 26.66]], "largest_force_eV_per_A": 0.011}, "run_times": ["structure search with the learned potential PET-MAD and D3 (108 atoms): 109 s on 16 vCPUs (Intel Xeon).", "r²SCAN+rVV10 potentials and edges of a bulk crystal in our DFT code (2 atoms): 4 s on 16 vCPUs (AMD EPYC).", "HSE06 band edges of a bulk crystal in our DFT code (2 atoms): 5 s on 16 vCPUs (AMD EPYC).", "r²SCAN+rVV10 relaxation of a slab in our DFT code, 3 runs (48 to 108 atoms): 28 to 185 s each on 16 vCPUs (AMD EPYC, Intel Xeon).", "r²SCAN+rVV10 single point of a slab in our DFT code, 3 runs (48 to 108 atoms): 46 to 181 s each on 16 vCPUs (AMD EPYC, Intel Xeon)."]}